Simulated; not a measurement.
{"material": "Pm-3m NiAl(110) on F-43m CdS(110)", "family": "metals on semiconductors and insulators", "design": {"substrate": "CdS F-43m", "film": "NiAl", "fit": 1}, "method": "One abrupt interface between two stoichiometric slabs in vacuum, at 0 K, with the film strained to the substrate. Indices are on the axes of each space group's standard setting. Each crystal was relaxed beforehand in r²SCAN+rVV10 in VASP. The learned potential PET-MAD ranked its faces and endings, and with D3 chose the arrangement, and but for magnetic metals and some other magnets set the film's thinning and inner displacements and each slab's far face, which DFT holds as they are. r²SCAN+rVV10 in our DFT code (PAW, 480 eV, dipole correction) relaxed up to 6 Å on each side of the interface, and the same atoms of each slab alone, for up to three pairs of endings. The values are those of the pair with the highest work of separation less the cost of its two cuts, which is the potential's less what the bare slabs gain in DFT. Band edges are those of the unstrained bulk crystals in HSE06, plus any spin–orbit shift from r²SCAN in VASP, lined up by the atoms' potentials in each slab's middle, and followed to the interface along any field there.", "check_against_measurements": {"summary": "The barriers were compared with published measurements on 249 pairs, whatever face was measured and with a pair's two barriers related by its measured gap, and were 0.45 eV off for electrons and 0.53 for holes (root mean square), with the largest misses on wide gaps. Their differences between two substrates under one metal beat predicting none, though for electrons only narrowly without the gaps of over 5 eV, but those between two metals on one substrate didn't: they were 0.44 eV off against 0.38, though 70% of those measured at 0.2 eV or more had the right sign. The works were compared with those of 62 pairs, mostly from liquid drops on ceramics or glass and then raised by 28% (the median by which the solid metals' calculated surface energies exceed their liquids' measured surface tensions), and were 0.76 J/m² too high on average, most of all on nitrides, SiC and diamond, and their differences were worse than predicting none (1.04 against 0.54 J/m²). The dipole is unchecked. Where two metals' barriers were calculated to differ by 0.65 eV or more, the measured difference was typically a third of that, so a ranking of metals is the calculation's, and may not hold in real contacts. The 25 electron barriers that were calculated at 0.6 eV or less, with 1.5 eV or more for holes, were 0.5 eV too low on average. About a fifth of the library was added after this comparison: most of its magnets, ordered alloys and semimetals, every crystal of over 24 atoms, and those with Pr, Nd or a noble gas. Eleven electron barriers with those metals, seven of them Cr's, were then 0.77 eV off, or 0.43 without Cr on BN, which was 2.2 eV too low. Three more were stopped unfinished.", "properties": {"electron barrier": {"bar": "missed, with an error in a change of substrate of 0.63 eV, against a bar of 0.40 and 1.31 for predicting no change", "least_change_taken_as_resolved": "0.65 eV"}, "hole barrier": {"bar": "missed, with an error in a change of substrate of 0.80 eV, against a bar of 0.40 and 1.71 for predicting no change", "least_change_taken_as_resolved": "0.8 eV"}}, "failed": {"a barrier's change between two metals on one substrate": "an error of 0.44 eV, against a bar of 0.40 and 0.38 for predicting no change", "work of separation": "an error in a change of 1.04 J/m², against a bar of 0.45 and 0.54 for predicting no change"}}, "known_limit": "Against measurements of liquid metals on crystals with a gap, this method's works of separation did worse than predicting no change. They are those of ideal, clean faces, and can be many times the measured ones, above all on diamond, SiC and nitrides. Our DFT code often warns that a k-mesh, which is shifted off Γ, lacks the crystal's symmetry. For 107 bulk crystals with that warning, the HSE06 gaps were within 0.1 eV of VASP's. Its effect on the slabs is untested.", "warnings": ["Nothing tests how far the two crystals would react in time, or whether this interface could be grown. Other faces, endings or oxygen contents can give very different values."], "caution": "Some of these results are doubtful; see the notes after them.", "substrate": {"formula": "CdS", "space_group": "F-43m", "lattice_lengths_A": [5.862, 5.862, 5.862], "face": "(110)", "cells_in_the_ending": 1, "outer_planes_before_relaxing": "CdS, CdS at 2.1 Å", "on_the_relaxed_bare_face": "each element's outermost atom lies at a depth of 0.0 Å for S and 0.7 Å for Cd", "hse06_gap_eV": 2.11, "r2scan_rvv10_gap_without_spin_orbit_coupling_eV": 1.5, "spin_orbit_coupling_included": true, "bare_ionisation_energy_eV": 6.69, "bare_electron_affinity_eV": 4.58}, "film": {"formula": "NiAl", "space_group": "Pm-3m", "lattice_lengths_A": [2.857, 2.857, 2.857], "face": "(110)", "cells_in_the_ending": 1, "outer_planes_before_relaxing": "NiAl, NiAl at 2.0 Å", "on_the_relaxed_bare_face": "each element's outermost atom lies at a depth of 0.0 Å for Al and 0.2 Å for Ni", "note": "The lattice lengths are the unstrained crystal's, and the bare levels the strained film's.", "bare_work_function_eV": 4.94}, "fit": "2 cells of NiAl(110) on 1 of CdS(110), with [1-10] along [1-10], in 24.3 Å² and 46 atoms; the film is strained by +2.6% and +2.6% in the plane and −1.2% along its normal", "values": {"electron_barrier_eV": -0.2, "hole_barrier_eV": 2.31, "work_of_separation_J_per_m2": 1.28, "shortest_distance_across_A": 2.31, "interface_dipole_eV": 0.56}, "standard_errors": {"electron_barrier_eV": 0.2, "hole_barrier_eV": 0.2, "interface_dipole_eV": 0.2}, "definitions": {"electron_barrier_eV": "The substrate's conduction edge less the Fermi level.", "hole_barrier_eV": "The Fermi level less the substrate's valence edge.", "work_of_separation_J_per_m2": "The energy to part the interface into two relaxed slabs, with the film still strained.", "shortest_distance_across_A": "The shortest distance between an atom of the substrate and one of the film.", "interface_dipole_eV": "How far joining raises the film's levels against the substrate's, from where a common vacuum level puts them.", "standard_errors": "Rough allowances for tied endings, a field in a slab, charge in r²SCAN's bands or a semimetal's gap on the k-mesh. They aren't statistical, and leave out the method's own error."}, "search": ["the learned potential PET-MAD, with D3's dispersion, relaxed 32 placings, and has a work of separation of 1.37 J/m² for this one", "CdS ends, before relaxing and in one cell of its face, in CdS, CdS at 2.1 Å", "NiAl ends, before relaxing and in one cell of its face, in NiAl, NiAl at 2.0 Å"], "other_endings": [], "bonding": "shortest distance across 2.31 Å (Al–S, the film's atom first); contacts within 1.17 times their covalent radii and 0.7 Å of both atoms' shortest: Al–S 4.1 per nm² at 2.31 Å, Ni–S 8.2 per nm² at 2.41–2.47 Å, Ni–Cd 8.2 per nm² at 2.52–2.64 Å, Al–Cd 4.1 per nm² at 2.78 Å", "structure": {"cell_A": [[4.145, 0.0, 0.0], [0.0, 5.862, 0.0], [0.0, 0.0, 46.08]], "symbols": "Cd S Cd S Cd S Cd S Cd S Cd S Cd S Cd S Cd S Cd S Cd S Ni Al Ni Al Ni Al Ni Al Ni Al Ni Al Ni Al Ni Al Ni Al Ni Al Ni Al Ni Al", "substrate_atoms": 22, "positions_from_the_learned_potential_A": [[0.01, 0.44, 7.22], [2.08, 1.59, 6.57], [2.08, 2.96, 8.67], [0.01, 4.42, 8.84], [0.0, 0.05, 10.9], [2.08, 1.51, 10.81], [2.07, 2.93, 12.91], [0.0, 4.4, 12.91], [0.0, 0.0, 14.99], [2.07, 1.47, 14.99], [2.07, 2.93, 17.06], [0.0, 4.4, 17.06], [0.0, 0.0, 19.13], [2.07, 1.47, 19.13], [2.07, 2.93, 21.2], [0.0, 4.4, 21.2], [4.13, 0.05, 23.19], [2.06, 1.49, 23.32], [2.08, 2.91, 25.38], [0.03, 4.39, 25.23], [3.62, 5.22, 27.46], [2.7, 2.13, 27.81], [1.25, 0.66, 39.39], [3.33, 2.13, 39.51], [3.33, 0.66, 37.45], [1.25, 2.13, 37.5], [1.25, 0.66, 35.51], [3.32, 2.13, 35.5], [3.32, 0.66, 33.52], [1.24, 2.13, 33.52], [1.24, 0.7, 31.5], [3.29, 2.14, 31.54], [3.33, 0.64, 29.61], [1.18, 2.13, 29.54], [1.25, 3.59, 39.39], [3.33, 5.06, 39.51], [3.33, 3.59, 37.45], [1.25, 5.06, 37.5], [1.25, 3.59, 35.51], [3.32, 5.06, 35.5], [3.32, 3.6, 33.52], [1.25, 5.06, 33.5], [1.23, 3.57, 31.51], [3.31, 5.05, 31.54], [3.33, 3.62, 29.56], [1.25, 5.06, 29.62]], "relaxed_positions_A": [[0.01, 0.44, 7.22], [2.08, 1.59, 6.57], [2.08, 2.96, 8.67], [0.01, 4.42, 8.84], [0.0, 0.05, 10.9], [2.08, 1.51, 10.81], [2.07, 2.93, 12.91], [0.0, 4.4, 12.91], [0.0, 0.0, 14.99], [2.07, 1.47, 14.99], [2.07, 2.93, 17.06], [0.0, 4.4, 17.06], [0.0, 0.0, 19.13], [2.07, 1.47, 19.13], [2.07, 2.93, 21.2], [0.0, 4.4, 21.2], [4.11, 0.06, 23.22], [2.04, 1.49, 23.3], [2.03, 2.89, 25.41], [-0.03, 4.39, 25.22], [3.64, 5.22, 27.49], [2.68, 2.12, 27.78], [1.25, 0.66, 39.42], [3.32, 2.12, 39.54], [3.32, 0.66, 37.48], [1.25, 2.12, 37.53], [1.24, 0.66, 35.54], [3.32, 2.12, 35.53], [3.33, 0.66, 33.55], [1.25, 2.13, 33.53], [1.26, 0.68, 31.52], [3.31, 2.13, 31.56], [3.34, 0.64, 29.64], [1.19, 2.12, 29.55], [1.25, 3.59, 39.42], [3.32, 5.05, 39.54], [3.32, 3.59, 37.48], [1.25, 5.05, 37.53], [1.24, 3.59, 35.54], [3.32, 5.05, 35.53], [3.33, 3.59, 33.56], [1.26, 5.05, 33.52], [1.25, 3.57, 31.51], [3.33, 5.04, 31.56], [3.34, 3.6, 29.56], [1.27, 5.05, 29.63]], "largest_force_eV_per_A": 0.016}, "notes_on_the_results": {"warnings": ["The Fermi level has reached r²SCAN's own conduction band, whose carriers hold it back, so the barriers are less sure. The edges are read just behind the relaxed atoms.", "A negative barrier's size isn't reliable, since the edges were corrected after the charge had settled, and the k-mesh misses the band's extremum. It means that there is little or no barrier, and that the other is about the gap."]}, "run_times": ["structure search with the learned potential PET-MAD and D3 (46 atoms): 95 s on 16 vCPUs (Intel Xeon).", "r²SCAN+rVV10 potentials and edges of a bulk crystal in our DFT code (2 atoms): 13 s on 16 vCPUs (Intel Xeon).", "HSE06 band edges of a bulk crystal in our DFT code (2 atoms): 7 s on 16 vCPUs (Intel Xeon).", "r²SCAN+rVV10 relaxation of a slab in our DFT code, 3 runs (22 to 46 atoms): 25 to 170 s each on 16 vCPUs (AMD EPYC, Intel Xeon).", "r²SCAN+rVV10 single point of a slab in our DFT code, 3 runs (22 to 46 atoms): 24 to 130 s each on 16 vCPUs (AMD EPYC, Intel Xeon)."]}